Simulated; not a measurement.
{"material": "Pm-3m BaZrO₃(100) on Pnma MoO₃(100)", "family": "junctions of semiconductors and insulators", "design": {"substrate": "MoO3", "film": "BaZrO3", "fit": 1}, "method": "One abrupt interface between two stoichiometric slabs in vacuum, at 0 K, with the film strained to the substrate. Indices are on the axes of each space group's standard setting. Each crystal was relaxed beforehand in r²SCAN+rVV10 in VASP. The learned potential PET-MAD ranked its faces and endings, and with D3 chose the arrangement, and but for magnetic metals and some other magnets set the film's thinning and inner displacements and each slab's far face, which DFT holds as they are. r²SCAN+rVV10 in our DFT code (PAW, 480 eV, dipole correction) relaxed up to 6 Å on each side of the interface, and the same atoms of each slab alone, for up to three pairs of endings. The values are those of the pair with the highest work of separation less the cost of its two cuts, which is the potential's less what the bare slabs gain in DFT. Band edges are those of the unstrained bulk crystals in HSE06, plus any spin–orbit shift from r²SCAN in VASP, lined up by the atoms' potentials in each slab's middle, and followed to the interface along any field there.", "check_against_measurements": {"summary": "The valence offsets were compared with published measurements on 103 pairs, whatever face was measured, and the conduction offsets on 40, many of them derived from measured gaps. They were 0.91 and 0.93 eV off (root mean square). Half of the valence offsets were within 0.38 eV, but 19 missed by over 1 eV, and the worst by 3.9 eV. Sorted afterwards, those with a face that is said to be made neutral by a partly filled plane, or with a warning of a field, did no better than predicting no change, and those with a gap of over 6 eV were about 1.2 eV off. The work and the dipole are unchecked. About a fifth of the library was added after this comparison: most of its magnets, ordered alloys and semimetals, every crystal of over 24 atoms, and those with Pr, Nd or a noble gas.", "properties": {"valence offset": {"bar": "missed, with a mean error in a change of 0.92 eV, against a bar of 0.35 and 1.76 for predicting no change", "least_change_taken_as_resolved": "0.95 eV"}, "conduction offset": {"bar": "missed, with a mean error in a change of 0.70 eV, against a bar of 0.35 and 1.42 for predicting no change", "least_change_taken_as_resolved": "0.95 eV"}}}, "warnings": ["Nothing tests how far the two crystals would react in time, or whether this interface could be grown. Other faces, endings or oxygen contents can give very different values."], "substrate": {"formula": "MoO3", "space_group": "Pnma", "lattice_lengths_A": [13.616, 3.687, 3.901], "face": "(100)", "cells_in_the_ending": 1, "outer_planes_before_relaxing": "O, MoO at 1.8 Å, O at 2.2 Å", "on_the_relaxed_bare_face": "each element's outermost atom lies at a depth of 0.0 Å for O and 1.7 Å for Mo", "hse06_gap_eV": 3.2, "r2scan_rvv10_gap_without_spin_orbit_coupling_eV": 2.25, "spin_orbit_coupling_included": true, "bare_ionisation_energy_eV": 9.53, "bare_electron_affinity_eV": 6.32}, "film": {"formula": "BaZrO3", "space_group": "Pm-3m", "lattice_lengths_A": [4.195, 4.195, 4.195], "face": "(100)", "cells_in_the_ending": 1, "outer_planes_before_relaxing": "ZrO₂, BaO at 2.1 Å", "on_the_relaxed_bare_face": "each element's outermost atom lies at a depth of 0.0 Å for O, 0.1 Å for Zr and 2.0 Å for Ba", "note": "The lattice lengths are the unstrained crystal's, and the bare levels the strained film's.", "hse06_gap_eV": 4.68, "r2scan_rvv10_gap_without_spin_orbit_coupling_eV": 3.74, "spin_orbit_coupling_included": true, "bare_ionisation_energy_eV": 6.51, "bare_electron_affinity_eV": 1.83}, "fit": "4 cells of BaZrO₃(100) on 5 of MoO₃(100), with [001] along [02-1], in 71.9 Å² and 220 atoms; the film is strained by +4.0% and −1.7% in the plane and −0.3% along its normal", "values": {"valence_offset_eV": 1.97, "conduction_offset_eV": 3.44, "work_of_separation_J_per_m2": 0.47, "shortest_distance_across_A": 2.44, "interface_dipole_eV": -1.05, "alignment": "staggered (type II), with the lower conduction edge in MoO₃ and the higher valence edge in BaZrO₃"}, "standard_errors": {"work_of_separation_J_per_m2": 0.02, "valence_offset_eV": 0.18, "conduction_offset_eV": 0.18, "interface_dipole_eV": 0.64, "shortest_distance_across_A": 0.17}, "definitions": {"valence_offset_eV": "The film's valence edge less the substrate's.", "conduction_offset_eV": "The film's conduction edge less the substrate's.", "work_of_separation_J_per_m2": "The energy to part the interface into two relaxed slabs, with the film still strained.", "shortest_distance_across_A": "The shortest distance between an atom of the substrate and one of the film.", "interface_dipole_eV": "How far joining raises the film's levels against the substrate's, from where a common vacuum level puts them.", "standard_errors": "Rough allowances for tied endings, a field in a slab, charge in r²SCAN's bands or a semimetal's gap on the k-mesh. They aren't statistical, and leave out the method's own error."}, "search": ["the learned potential PET-MAD, with D3's dispersion, relaxed 32 placings of 2 pairs of endings, and has a work of separation of 0.75 J/m² for this one", "MoO₃ ends, before relaxing and in one cell of its face, in O, MoO at 1.8 Å, O at 2.2 Å", "BaZrO₃ ends, before relaxing and in one cell of its face, in ZrO₂, BaO at 2.1 Å"], "other_endings": ["in the same DFT with BaZrO₃ ending in BaO, ZrO₂ at 2.1 Å, which ranks 0.02 J/m² behind: valence offset +2.32 eV, conduction offset +3.80 eV, dipole −2.34 eV and work of separation 0.44 J/m², with a bare ionisation energy of 4.87 eV for BaZrO₃ and Ba–O nearest across (its joined cell's furthest atom, of O, moved 0.27 Å; less sure, for a field in a slab and next to no gap in the joined cell)", "another pair of endings ties with the first, in this ranking or in the potential's alone, so its values could have come first"], "bonding": "shortest distance across 2.44 Å (Zr–O, the film's atom first); contacts within 1.17 times their covalent radii and 0.7 Å of both atoms' shortest: Zr–O 5.6 per nm² at 2.44–2.46 Å", "structure": {"cell_A": [[-7.374, 3.901, 0.0], [-3.687, -7.803, 0.0], [0.0, 0.0, 56.0]], "symbols": "O Mo O O O O Mo O O Mo O O O O Mo O O Mo O O O O Mo O O Mo O O O O Mo O O Mo O O O O Mo O O Mo O O O O Mo O O Mo O O O O Mo O O Mo O O O O Mo O O Mo O O O O Mo O O Mo O O O O Mo O O Mo O O O O Mo O O Mo O O O O Mo O O Mo O O O O Mo O O Mo O O O O Mo O O Mo O O O O Mo O Ba O Zr O O Ba O Zr O O Ba O Zr O O Ba O Zr O O Ba O Zr O O Ba O Zr O O Ba O Zr O O Ba O Zr O O Ba O Zr O O Ba O Zr O O Ba O Zr O O Ba O Zr O O Ba O Zr O O Ba O Zr O O Ba O Zr O O Ba O Zr O O Ba O Zr O O Ba O Zr O O Ba O Zr O O Ba O Zr O O", "substrate_atoms": 120, "positions_from_the_learned_potential_A": [[-6.45, -3.79, 7.6], [-6.45, -3.62, 9.25], [-6.46, -1.89, 9.47], [-4.61, -3.92, 9.79], [-6.46, 0.0, 11.63], [-4.61, -2.02, 11.93], [-4.61, -0.29, 12.16], [-4.61, -0.13, 13.82], [-6.45, -2.08, 14.42], [-6.45, -2.25, 16.08], [-6.45, -0.08, 16.31], [-4.61, -1.95, 16.61], [-6.45, -1.95, 18.43], [-4.61, -3.82, 18.74], [-4.61, -1.65, 18.96], [-4.61, -1.82, 20.63], [-6.45, -3.77, 21.22], [-6.45, -3.63, 22.88], [-6.46, -1.9, 23.14], [-4.61, -3.89, 23.52], [-6.48, 0.01, 25.22], [-4.61, -2.0, 25.53], [-4.61, -0.26, 25.74], [-4.61, -0.05, 27.39], [-6.45, 0.11, 7.6], [-6.45, 0.28, 9.25], [-6.46, 2.02, 9.47], [-4.61, -0.02, 9.79], [-10.14, -3.9, 11.63], [-4.61, 1.88, 11.93], [-8.3, -4.19, 12.16], [-8.3, -4.04, 13.82], [-6.45, 1.82, 14.42], [-6.45, 1.65, 16.08], [-10.14, -3.98, 16.31], [-4.61, 1.95, 16.61], [-6.45, 1.95, 18.43], [-4.61, 0.08, 18.74], [-4.61, 2.25, 18.96], [-4.61, 2.08, 20.63], [-6.45, 0.13, 21.22], [-6.46, 0.28, 22.88], [-6.47, 2.01, 23.13], [-4.61, -0.0, 23.41], [-10.18, -3.9, 25.4], [-4.62, 1.87, 25.45], [-8.32, -4.24, 25.82], [-8.51, -4.29, 27.51], [-2.77, -3.79, 7.6], [-2.77, -3.62, 9.25], [-2.77, -1.89, 9.47], [-8.3, -0.02, 9.79], [-2.77, 0.0, 11.63], [-8.3, 1.88, 11.93], [-0.92, -0.29, 12.16], [-0.92, -0.13, 13.82], [-2.77, -2.08, 14.42], [-2.77, -2.25, 16.08], [-2.77, -0.08, 16.31], [-8.3, 1.95, 16.61], [-2.77, -1.95, 18.43], [-8.3, 0.08, 18.74], [-0.92, -1.65, 18.96], [-0.92, -1.82, 20.63], [-2.77, -3.77, 21.22], [-2.76, -3.61, 22.89], [-2.75, -1.87, 23.12], [-8.3, -0.01, 23.45], [-2.77, 0.02, 25.2], [-8.31, 1.91, 25.8], [-0.97, -0.26, 25.82], [-1.22, 0.13, 27.47], [-2.77, 0.11, 7.6], [-2.77, 0.28, 9.25], [-6.46, -5.79, 9.47], [-0.93, -0.02, 9.79], [-6.46, -3.9, 11.63], [-4.61, -5.92, 11.93], [-4.61, -4.19, 12.16], [-4.61, -4.04, 13.82], [-6.45, -5.99, 14.42], [-6.45, -6.15, 16.08], [-6.45, -3.98, 16.31], [-4.61, -5.85, 16.61], [-6.45, -5.85, 18.43], [-0.92, 0.08, 18.74], [-4.61, -5.55, 18.96], [-4.61, -5.72, 20.63], [-2.77, 0.13, 21.22], [-2.77, 0.29, 22.88], [-6.44, -5.77, 23.14], [-0.91, -0.0, 23.51], [-6.47, -3.9, 25.46], [-4.58, -5.83, 25.65], [-4.57, -4.1, 25.8], [-4.31, -3.8, 27.46], [-10.14, -3.79, 7.6], [-10.14, -3.62, 9.25], [-2.77, -5.79, 9.47], [-8.3, -3.92, 9.79], [-2.77, -3.9, 11.63], [-8.3, -2.02, 11.93], [-8.3, -0.29, 12.16], [-8.3, -0.13, 13.82], [-10.14, -2.08, 14.42], [-10.14, -2.25, 16.08], [-2.77, -3.98, 16.31], [-8.3, -1.95, 16.61], [-2.77, -5.85, 18.43], [-8.3, -3.82, 18.74], [-8.3, -1.65, 18.96], [-8.3, -1.82, 20.63], [-10.14, -3.77, 21.22], [-10.14, -3.6, 22.87], [-2.78, -5.78, 23.12], [-8.3, -3.91, 23.47], [-2.7, -3.88, 25.27], [-8.32, -2.08, 25.55], [-8.26, -0.36, 25.77], [-8.06, -0.32, 27.46], [-8.3, 1.82, 48.24], [-1.86, 0.81, 48.4], [-1.85, 0.83, 46.38], [-2.78, -1.13, 46.36], [-7.39, 3.74, 46.34], [-8.3, 1.81, 44.21], [-1.85, 0.82, 44.23], [-1.85, 0.83, 42.15], [-2.78, -1.13, 42.15], [-7.38, 3.75, 42.15], [-8.31, 1.8, 40.06], [-1.85, 0.83, 40.06], [-1.85, 0.83, 37.97], [-2.78, -1.13, 37.97], [-7.38, 3.75, 37.97], [-8.31, 1.8, 35.88], [-1.85, 0.83, 35.88], [-1.86, 0.82, 33.77], [-2.78, -1.14, 33.87], [-7.38, 3.73, 33.84], [-8.31, 1.81, 31.6], [-1.9, 0.74, 31.72], [-1.82, 0.84, 29.68], [-2.79, -1.2, 29.75], [-7.33, 3.74, 29.89], [-4.62, -0.14, 48.24], [-5.55, 2.77, 48.4], [-5.54, 2.78, 46.38], [-6.47, 0.82, 46.36], [-3.7, 1.79, 46.34], [-4.62, -0.15, 44.21], [-5.54, 2.77, 44.23], [-5.54, 2.78, 42.15], [-6.46, 0.83, 42.15], [-3.7, 1.8, 42.15], [-4.62, -0.15, 40.06], [-5.54, 2.78, 40.06], [-5.54, 2.78, 37.97], [-6.46, 0.83, 37.97], [-3.7, 1.8, 37.97], [-4.62, -0.15, 35.88], [-5.54, 2.78, 35.88], [-5.53, 2.77, 33.78], [-6.46, 0.83, 33.87], [-3.7, 1.78, 33.88], [-4.62, -0.14, 31.56], [-5.44, 2.73, 31.72], [-5.53, 2.74, 29.7], [-6.45, 0.9, 29.76], [-3.66, 1.77, 29.72], [-10.15, -2.09, 48.24], [-3.7, -3.09, 48.4], [-3.7, -3.07, 46.38], [-4.62, -5.03, 46.36], [-9.23, -0.16, 46.34], [-10.15, -2.1, 44.21], [-3.7, -3.08, 44.23], [-3.7, -3.08, 42.15], [-4.62, -5.03, 42.15], [-9.23, -0.15, 42.15], [-10.15, -2.1, 40.06], [-3.7, -3.08, 40.06], [-3.7, -3.08, 37.97], [-4.62, -5.03, 37.97], [-9.23, -0.15, 37.97], [-10.15, -2.1, 35.88], [-3.7, -3.08, 35.88], [-3.71, -3.07, 33.77], [-4.62, -5.04, 33.83], [-9.24, -0.16, 33.83], [-10.16, -2.09, 31.63], [-3.81, -3.03, 31.71], [-3.71, -3.04, 29.68], [-4.64, -5.11, 29.87], [-1.91, -4.04, 29.91], [-6.46, -4.04, 48.24], [-7.39, -1.14, 48.4], [-7.38, -1.12, 46.38], [-8.31, -3.08, 46.36], [-5.55, -2.11, 46.34], [-6.46, -4.05, 44.21], [-7.38, -1.13, 44.23], [-7.38, -1.13, 42.15], [-8.31, -3.08, 42.15], [-5.54, -2.1, 42.15], [-6.46, -4.05, 40.06], [-7.38, -1.13, 40.06], [-7.38, -1.13, 37.97], [-8.31, -3.08, 37.97], [-5.54, -2.1, 37.97], [-6.46, -4.05, 35.88], [-7.38, -1.13, 35.88], [-7.38, -1.11, 33.78], [-8.31, -3.07, 33.84], [-5.56, -2.11, 33.89], [-6.46, -4.04, 31.59], [-7.31, -1.04, 31.72], [-7.43, -1.12, 29.7], [-8.3, -2.97, 29.89], [-5.58, -2.08, 29.7]], "relaxed_positions_A": [[-6.45, -3.79, 7.6], [-6.45, -3.62, 9.25], [-6.46, -1.89, 9.47], [-4.61, -3.92, 9.79], [-6.46, 0.0, 11.63], [-4.61, -2.02, 11.93], [-4.61, -0.29, 12.16], [-4.61, -0.13, 13.82], [-6.45, -2.08, 14.42], [-6.45, -2.25, 16.08], [-6.45, -0.08, 16.31], [-4.61, -1.95, 16.61], [-6.45, -1.95, 18.43], [-4.61, -3.82, 18.74], [-4.61, -1.65, 18.96], [-4.61, -1.82, 20.63], [-6.45, -3.77, 21.22], [-6.45, -3.61, 22.88], [-6.46, -1.88, 23.11], [-4.61, -3.88, 23.47], [-6.47, -0.02, 25.17], [-4.61, -2.0, 25.51], [-4.61, -0.24, 25.73], [-4.61, -0.07, 27.39], [-6.45, 0.11, 7.6], [-6.45, 0.28, 9.25], [-6.46, 2.02, 9.47], [-4.61, -0.02, 9.79], [-10.14, -3.9, 11.63], [-4.61, 1.88, 11.93], [-8.3, -4.19, 12.16], [-8.3, -4.04, 13.82], [-6.45, 1.82, 14.42], [-6.45, 1.65, 16.08], [-10.14, -3.98, 16.31], [-4.61, 1.95, 16.61], [-6.45, 1.95, 18.43], [-4.61, 0.08, 18.74], [-4.61, 2.25, 18.96], [-4.61, 2.08, 20.63], [-6.45, 0.13, 21.22], [-6.46, 0.31, 22.88], [-6.46, 2.04, 23.1], [-4.61, 0.02, 23.38], [-10.17, -3.91, 25.23], [-4.62, 1.86, 25.44], [-8.33, -4.21, 25.77], [-8.57, -4.25, 27.45], [-2.77, -3.79, 7.6], [-2.77, -3.62, 9.25], [-2.77, -1.89, 9.47], [-8.3, -0.02, 9.79], [-2.77, 0.0, 11.63], [-8.3, 1.88, 11.93], [-0.92, -0.29, 12.16], [-0.92, -0.13, 13.82], [-2.77, -2.08, 14.42], [-2.77, -2.25, 16.08], [-2.77, -0.08, 16.31], [-8.3, 1.95, 16.61], [-2.77, -1.95, 18.43], [-8.3, 0.08, 18.74], [-0.92, -1.65, 18.96], [-0.92, -1.82, 20.63], [-2.77, -3.77, 21.22], [-2.76, -3.6, 22.89], [-2.76, -1.87, 23.1], [-8.3, 0.01, 23.42], [-2.76, -0.0, 25.17], [-8.3, 1.91, 25.74], [-0.96, -0.24, 25.77], [-1.19, 0.09, 27.42], [-2.77, 0.11, 7.6], [-2.77, 0.28, 9.25], [-6.46, -5.79, 9.47], [-0.93, -0.02, 9.79], [-6.46, -3.9, 11.63], [-4.61, -5.92, 11.93], [-4.61, -4.19, 12.16], [-4.61, -4.04, 13.82], [-6.45, -5.99, 14.42], [-6.45, -6.15, 16.08], [-6.45, -3.98, 16.31], [-4.61, -5.85, 16.61], [-6.45, -5.85, 18.43], [-0.92, 0.08, 18.74], [-4.61, -5.55, 18.96], [-4.61, -5.72, 20.63], [-2.77, 0.13, 21.22], [-2.77, 0.31, 22.88], [-6.44, -5.76, 23.11], [-0.92, 0.02, 23.45], [-6.47, -3.92, 25.39], [-4.58, -5.83, 25.62], [-4.57, -4.08, 25.78], [-4.32, -3.8, 27.44], [-10.14, -3.79, 7.6], [-10.14, -3.62, 9.25], [-2.77, -5.79, 9.47], [-8.3, -3.92, 9.79], [-2.77, -3.9, 11.63], [-8.3, -2.02, 11.93], [-8.3, -0.29, 12.16], [-8.3, -0.13, 13.82], [-10.14, -2.08, 14.42], [-10.14, -2.25, 16.08], [-2.77, -3.98, 16.31], [-8.3, -1.95, 16.61], [-2.77, -5.85, 18.43], [-8.3, -3.82, 18.74], [-8.3, -1.65, 18.96], [-8.3, -1.82, 20.63], [-10.14, -3.77, 21.22], [-10.14, -3.6, 22.89], [-2.77, -5.77, 23.11], [-8.29, -3.9, 23.44], [-2.71, -3.89, 25.22], [-8.32, -2.07, 25.55], [-8.26, -0.32, 25.76], [-8.04, -0.29, 27.44], [-8.3, 1.84, 48.21], [-1.85, 0.84, 48.38], [-1.85, 0.86, 46.35], [-2.78, -1.1, 46.34], [-7.39, 3.77, 46.31], [-8.3, 1.83, 44.18], [-1.85, 0.85, 44.21], [-1.85, 0.85, 42.13], [-2.77, -1.1, 42.13], [-7.38, 3.78, 42.13], [-8.3, 1.83, 40.04], [-1.85, 0.85, 40.04], [-1.85, 0.85, 37.95], [-2.77, -1.1, 37.95], [-7.38, 3.78, 37.95], [-8.3, 1.83, 35.86], [-1.85, 0.85, 35.86], [-1.85, 0.84, 33.79], [-2.77, -1.11, 33.81], [-7.37, 3.77, 33.77], [-8.3, 1.83, 31.64], [-1.89, 0.77, 31.68], [-1.82, 0.83, 29.68], [-2.78, -1.16, 29.69], [-7.32, 3.77, 29.79], [-4.61, -0.11, 48.21], [-5.54, 2.79, 48.38], [-5.54, 2.81, 46.35], [-6.46, 0.85, 46.34], [-3.7, 1.82, 46.31], [-4.61, -0.12, 44.18], [-5.54, 2.8, 44.21], [-5.54, 2.8, 42.13], [-6.46, 0.85, 42.13], [-3.69, 1.83, 42.13], [-4.61, -0.12, 40.04], [-5.54, 2.8, 40.04], [-5.54, 2.8, 37.95], [-6.46, 0.85, 37.95], [-3.69, 1.83, 37.95], [-4.61, -0.12, 35.86], [-5.54, 2.8, 35.86], [-5.53, 2.8, 33.79], [-6.46, 0.86, 33.81], [-3.69, 1.82, 33.8], [-4.61, -0.12, 31.63], [-5.45, 2.77, 31.69], [-5.5, 2.8, 29.69], [-6.44, 0.92, 29.72], [-3.65, 1.82, 29.63], [-10.14, -2.06, 48.21], [-3.7, -3.06, 48.38], [-3.69, -3.04, 46.35], [-4.62, -5.0, 46.34], [-9.23, -0.13, 46.31], [-10.14, -2.07, 44.18], [-3.69, -3.05, 44.21], [-3.69, -3.05, 42.13], [-4.61, -5.0, 42.13], [-9.22, -0.12, 42.13], [-10.14, -2.08, 40.04], [-3.69, -3.05, 40.04], [-3.69, -3.05, 37.95], [-4.61, -5.0, 37.95], [-9.22, -0.12, 37.95], [-10.14, -2.08, 35.86], [-3.69, -3.05, 35.86], [-3.7, -3.04, 33.79], [-4.62, -5.01, 33.78], [-9.23, -0.12, 33.76], [-10.15, -2.07, 31.66], [-3.79, -3.0, 31.68], [-3.72, -3.04, 29.68], [-4.63, -5.07, 29.82], [-1.9, -4.02, 29.81], [-6.46, -4.01, 48.21], [-7.38, -1.11, 48.38], [-7.38, -1.09, 46.35], [-8.31, -3.05, 46.34], [-5.54, -2.08, 46.31], [-6.46, -4.02, 44.18], [-7.38, -1.1, 44.21], [-7.38, -1.1, 42.13], [-8.3, -3.05, 42.13], [-5.54, -2.08, 42.13], [-6.46, -4.03, 40.04], [-7.38, -1.1, 40.04], [-7.38, -1.1, 37.95], [-8.3, -3.05, 37.95], [-5.54, -2.08, 37.95], [-6.46, -4.03, 35.86], [-7.38, -1.1, 35.86], [-7.38, -1.09, 33.79], [-8.3, -3.04, 33.79], [-5.54, -2.07, 33.81], [-6.46, -4.02, 31.65], [-7.33, -1.03, 31.69], [-7.41, -1.07, 29.69], [-8.28, -2.97, 29.82], [-5.58, -2.06, 29.62]], "largest_force_eV_per_A": 0.075}, "run_times": ["structure search with the learned potential PET-MAD and D3 (220 atoms): 743 s on 16 vCPUs (AMD EPYC).", "r²SCAN+rVV10 potentials and edges of a bulk crystal in our DFT code, 2 runs (5 to 16 atoms): 5 to 6 s each on 16 vCPUs (AMD EPYC).", "HSE06 band edges of a bulk crystal in our DFT code, 2 runs (5 to 16 atoms): 5 to 13 s each on 16 vCPUs (AMD EPYC, Intel Xeon).", "r²SCAN+rVV10 relaxation of a slab in our DFT code, 5 runs (100 to 220 atoms): 70 to 1,231 s each on 16 vCPUs (AMD EPYC).", "r²SCAN+rVV10 single point of a slab in our DFT code, 2 runs (220 atoms): 384 to 816 s each on 60 vCPUs (Intel Xeon).", "r²SCAN+rVV10 single point of a slab in our DFT code, 3 runs (100 to 120 atoms): 88 to 152 s each on 16 vCPUs (AMD EPYC)."]}